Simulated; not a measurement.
{"material": "Pnma CaTiO₃(001) on Fd-3m Si(110)", "family": "junctions of semiconductors and insulators", "design": {"substrate": "Si", "film": "CaTiO3", "fit": 1}, "method": "One abrupt interface between two stoichiometric slabs in vacuum, at 0 K, with the film strained to the substrate. Indices are on the axes of each space group's standard setting. Each crystal was relaxed beforehand in r²SCAN+rVV10 in VASP. The learned potential PET-MAD ranked its faces and endings, and with D3 chose the arrangement, and but for magnetic metals and some other magnets set the film's thinning and inner displacements and each slab's far face, which DFT holds as they are. r²SCAN+rVV10 in our DFT code (PAW, 480 eV, dipole correction) relaxed up to 6 Å on each side of the interface, and the same atoms of each slab alone, for up to three pairs of endings. The values are those of the pair with the highest work of separation less the cost of its two cuts, which is the potential's less what the bare slabs gain in DFT. Band edges are those of the unstrained bulk crystals in HSE06, plus any spin–orbit shift from r²SCAN in VASP, lined up by the atoms' potentials in each slab's middle, and followed to the interface along any field there.", "check_against_measurements": {"summary": "The valence offsets were compared with published measurements on 103 pairs, whatever face was measured, and the conduction offsets on 40, many of them derived from measured gaps. They were 0.91 and 0.93 eV off (root mean square). Half of the valence offsets were within 0.38 eV, but 19 missed by over 1 eV, and the worst by 3.9 eV. Sorted afterwards, those with a face that is said to be made neutral by a partly filled plane, or with a warning of a field, did no better than predicting no change, and those with a gap of over 6 eV were about 1.2 eV off. The work and the dipole are unchecked. About a fifth of the library was added after this comparison: most of its magnets, ordered alloys and semimetals, every crystal of over 24 atoms, and those with Pr, Nd or a noble gas.", "properties": {"valence offset": {"bar": "missed, with a mean error in a change of 0.92 eV, against a bar of 0.35 and 1.76 for predicting no change", "least_change_taken_as_resolved": "0.95 eV"}, "conduction offset": {"bar": "missed, with a mean error in a change of 0.70 eV, against a bar of 0.35 and 1.42 for predicting no change", "least_change_taken_as_resolved": "0.95 eV"}}}, "known_limit": "Our DFT code often warns that a k-mesh, which is shifted off Γ, lacks the crystal's symmetry. For 107 bulk crystals with that warning, the HSE06 gaps were within 0.1 eV of VASP's. Its effect on the slabs is untested.", "warnings": ["Nothing tests how far the two crystals would react in time, or whether this interface could be grown. Other faces, endings or oxygen contents can give very different values."], "caution": "Some of these results are doubtful; see the notes after them.", "substrate": {"formula": "Si", "space_group": "Fd-3m", "lattice_lengths_A": [5.431, 5.431, 5.431], "face": "(110)", "cells_in_the_ending": 1, "outer_planes_before_relaxing": "Si₂, Si₂ at 1.9 Å", "hse06_gap_eV": 1.12, "r2scan_rvv10_gap_without_spin_orbit_coupling_eV": 0.72, "spin_orbit_coupling_included": false, "bare_ionisation_energy_eV": 5.53, "bare_electron_affinity_eV": 4.41}, "film": {"formula": "CaTiO3", "space_group": "Pnma", "lattice_lengths_A": [5.444, 7.62, 5.363], "face": "(001)", "cells_in_the_ending": 1, "outer_planes_before_relaxing": "O₂, O at 0.7 Å, Ca₂Ti₂ at 1.1 Å, O at 1.5 Å", "on_the_relaxed_bare_face": "each element's outermost atom lies at a depth of 0.0 Å for O, 0.7 Å for Ca and 0.9 Å for Ti", "note": "The lattice lengths are the unstrained crystal's, and the bare levels the strained film's.", "hse06_gap_eV": 3.93, "r2scan_rvv10_gap_without_spin_orbit_coupling_eV": 2.82, "spin_orbit_coupling_included": false, "bare_ionisation_energy_eV": 7.32, "bare_electron_affinity_eV": 3.39}, "fit": "1 cell of CaTiO₃(001) on 2 of Si(110), with [100] along [001], in 41.7 Å² and 122 atoms; the film is strained by +0.8% and −0.2% in the plane and −0.1% along its normal", "values": {"valence_offset_eV": -3.55, "conduction_offset_eV": -0.74, "work_of_separation_J_per_m2": 1.78, "shortest_distance_across_A": 1.73, "interface_dipole_eV": -1.75, "alignment": "staggered (type II), with the lower conduction edge in CaTiO₃ and the higher valence edge in Si"}, "standard_errors": {"valence_offset_eV": 0.2, "conduction_offset_eV": 0.2, "interface_dipole_eV": 0.2}, "definitions": {"valence_offset_eV": "The film's valence edge less the substrate's.", "conduction_offset_eV": "The film's conduction edge less the substrate's.", "work_of_separation_J_per_m2": "The energy to part the interface into two relaxed slabs, with the film still strained.", "shortest_distance_across_A": "The shortest distance between an atom of the substrate and one of the film.", "interface_dipole_eV": "How far joining raises the film's levels against the substrate's, from where a common vacuum level puts them.", "standard_errors": "Rough allowances for tied endings, a field in a slab, charge in r²SCAN's bands or a semimetal's gap on the k-mesh. They aren't statistical, and leave out the method's own error."}, "search": ["the learned potential PET-MAD, with D3's dispersion, relaxed 32 placings, and has a work of separation of 1.94 J/m² for this one", "Si ends, before relaxing and in one cell of its face, in Si₂, Si₂ at 1.9 Å", "CaTiO₃ ends, before relaxing and in one cell of its face, in O₂, O at 0.7 Å, Ca₂Ti₂ at 1.1 Å, O at 1.5 Å", "the far face of Si, away from the interface, is capped with hydrogen, which the count of atoms includes"], "other_endings": [], "bonding": "shortest distance across 1.73 Å (O–Si, the film's atom first); contacts within 1.17 times their covalent radii and 0.7 Å of both atoms' shortest: O–Si 4.8 per nm² at 1.73 Å, Ca–Si 4.8 per nm² at 3.05–3.09 Å", "structure": {"cell_A": [[0.0, 5.431, 0.0], [-7.681, 0.0, 0.0], [0.0, 0.0, 56.0]], "symbols": "Si Si Si Si Si Si Si Si Si Si Si Si Si Si Si Si Si Si Si Si Si Si Si Si H H Si Si Si Si Si Si Si Si Si Si Si Si Si Si Si Si Si Si Si Si Si Si Si Si H H O O O Ca Ti Ti Ca O O O O O O Ca Ti Ti Ca O O O O O O Ca Ti Ti Ca O O O O O O Ca Ti Ti Ca O O O O O O Ca Ti Ti Ca O O O O O O Ca Ti Ti Ca O O O O O O Ca Ti Ti Ca O O O", "substrate_atoms": 52, "positions_from_the_learned_potential_A": [[-3.83, 1.35, 8.27], [-1.91, 0.02, 8.27], [-1.91, 4.08, 10.17], [-3.83, 2.72, 10.17], [-3.84, 1.36, 12.08], [-1.92, 0.0, 12.08], [-1.92, 4.07, 13.99], [-3.84, 2.72, 13.99], [-3.84, 1.36, 15.91], [-1.92, 0.0, 15.91], [-1.92, 4.07, 17.83], [-3.84, 2.72, 17.83], [-3.84, 1.36, 19.75], [-1.92, 0.0, 19.75], [-1.92, 4.07, 21.68], [-3.84, 2.72, 21.68], [-3.84, 1.36, 23.6], [-1.92, 0.0, 23.6], [-1.92, 4.07, 25.5], [-3.84, 2.71, 25.52], [-3.85, 1.33, 27.43], [-1.93, 5.4, 27.44], [-1.93, 4.16, 29.41], [-3.88, 2.79, 29.31], [-3.83, 2.22, 7.05], [-1.91, 4.58, 7.05], [-7.67, 1.35, 8.27], [-5.75, 0.02, 8.27], [-5.75, 4.08, 10.17], [-7.67, 2.72, 10.17], [-7.68, 1.36, 12.08], [-5.76, 0.0, 12.08], [-5.76, 4.07, 13.99], [0.0, 2.72, 13.99], [0.0, 1.36, 15.91], [-5.76, 0.0, 15.91], [-5.76, 4.07, 17.83], [0.0, 2.72, 17.83], [0.0, 1.36, 19.75], [-5.76, 0.0, 19.75], [-5.76, 4.07, 21.68], [-7.68, 2.72, 21.68], [-7.68, 1.36, 23.6], [-5.76, 0.0, 23.6], [-5.76, 4.07, 25.5], [-0.01, 2.71, 25.53], [-0.01, 1.33, 27.44], [-5.77, 5.41, 27.43], [-5.77, 4.21, 29.42], [-7.66, 2.79, 29.31], [-7.67, 2.22, 7.05], [-5.75, 4.58, 7.05], [-0.05, 4.99, 48.95], [-3.76, 4.98, 48.95], [-5.75, 3.04, 48.44], [-1.91, 0.7, 48.04], [-3.87, 3.5, 48.02], [-7.62, 3.5, 48.02], [-5.75, 0.66, 48.25], [-1.91, 3.06, 47.99], [-7.47, 1.58, 46.96], [-4.03, 1.58, 46.96], [-7.43, 4.27, 46.39], [-4.07, 4.27, 46.39], [-1.91, 0.37, 45.76], [-5.75, 3.03, 45.37], [-3.82, 0.59, 45.4], [-7.67, 0.58, 45.4], [-1.9, 3.47, 45.32], [-5.75, 0.63, 44.99], [-0.29, 2.09, 44.25], [-3.52, 2.09, 44.25], [-0.29, 4.8, 43.81], [-3.53, 4.81, 43.8], [-5.75, 3.33, 43.09], [-1.9, 0.73, 42.74], [-3.83, 3.23, 42.69], [-7.67, 3.23, 42.69], [-5.75, 0.3, 42.65], [-1.91, 3.13, 42.29], [-7.37, 1.66, 41.57], [-4.13, 1.65, 41.57], [-7.37, 4.37, 41.13], [-4.13, 4.37, 41.13], [-1.91, 0.41, 40.41], [-5.75, 3.01, 40.06], [-3.83, 0.52, 40.01], [-7.67, 0.51, 40.01], [-1.9, 3.45, 39.97], [-5.75, 0.61, 39.61], [-0.28, 2.09, 38.89], [-3.53, 2.1, 38.9], [-0.29, 4.8, 38.45], [-3.53, 4.81, 38.45], [-5.75, 3.33, 37.73], [-1.9, 0.73, 37.38], [-3.83, 3.23, 37.33], [-7.67, 3.23, 37.33], [-5.75, 0.3, 37.29], [-1.91, 3.13, 36.93], [-7.39, 1.63, 36.23], [-4.11, 1.63, 36.23], [-7.42, 4.37, 35.72], [-4.08, 4.37, 35.72], [-1.91, 0.43, 34.94], [-5.75, 2.99, 34.78], [-3.85, 0.52, 34.65], [-7.64, 0.52, 34.65], [-1.9, 3.42, 34.69], [-5.75, 0.61, 34.31], [-0.11, 2.26, 33.7], [-3.71, 2.27, 33.71], [-0.15, 5.09, 32.85], [-3.67, 5.1, 32.85], [-5.75, 3.33, 32.42], [-1.91, 0.78, 31.67], [-3.8, 3.32, 32.21], [-7.66, 3.32, 32.21], [-5.74, 0.65, 31.87], [-1.91, 3.18, 32.13], [-7.58, 1.94, 30.8], [-3.92, 1.94, 30.8]], "relaxed_positions_A": [[-3.83, 1.35, 8.27], [-1.91, 0.02, 8.27], [-1.91, 4.08, 10.17], [-3.83, 2.72, 10.17], [-3.84, 1.36, 12.08], [-1.92, 0.0, 12.08], [-1.92, 4.07, 13.99], [-3.84, 2.72, 13.99], [-3.84, 1.36, 15.91], [-1.92, 0.0, 15.91], [-1.92, 4.07, 17.83], [-3.84, 2.72, 17.83], [-3.84, 1.36, 19.75], [-1.92, 0.0, 19.75], [-1.92, 4.07, 21.68], [-3.84, 2.72, 21.68], [-3.84, 1.36, 23.6], [-1.92, 0.0, 23.6], [-1.92, 4.07, 25.51], [-3.84, 2.71, 25.53], [-3.84, 1.34, 27.44], [-1.92, 5.4, 27.45], [-1.92, 4.15, 29.42], [-3.87, 2.78, 29.31], [-3.83, 2.22, 7.05], [-1.91, 4.58, 7.05], [-7.67, 1.35, 8.27], [-5.75, 0.02, 8.27], [-5.75, 4.08, 10.17], [-7.67, 2.72, 10.17], [-7.68, 1.36, 12.08], [-5.76, 0.0, 12.08], [-5.76, 4.07, 13.99], [0.0, 2.72, 13.99], [0.0, 1.36, 15.91], [-5.76, 0.0, 15.91], [-5.76, 4.07, 17.83], [0.0, 2.72, 17.83], [0.0, 1.36, 19.75], [-5.76, 0.0, 19.75], [-5.76, 4.07, 21.68], [-7.68, 2.72, 21.68], [-7.68, 1.36, 23.6], [-5.76, 0.0, 23.6], [-5.76, 4.07, 25.51], [-0.0, 2.72, 25.53], [-0.0, 1.34, 27.44], [-5.76, 5.42, 27.45], [-5.76, 4.21, 29.44], [-7.65, 2.78, 29.31], [-7.67, 2.22, 7.05], [-5.75, 4.58, 7.05], [-0.05, 4.96, 48.96], [-3.76, 4.96, 48.96], [-5.75, 3.02, 48.45], [-1.91, 0.68, 48.05], [-3.87, 3.48, 48.02], [-7.62, 3.48, 48.03], [-5.75, 0.63, 48.25], [-1.91, 3.04, 48.0], [-7.47, 1.56, 46.97], [-4.02, 1.56, 46.97], [-7.43, 4.24, 46.4], [-4.07, 4.25, 46.4], [-1.91, 0.35, 45.76], [-5.75, 3.01, 45.38], [-3.82, 0.56, 45.4], [-7.66, 0.56, 45.4], [-1.9, 3.45, 45.33], [-5.75, 0.61, 45.0], [-0.29, 2.06, 44.26], [-3.52, 2.07, 44.26], [-0.29, 4.78, 43.82], [-3.53, 4.79, 43.81], [-5.75, 3.31, 43.1], [-1.9, 0.71, 42.74], [-3.83, 3.21, 42.7], [-7.67, 3.21, 42.7], [-5.75, 0.28, 42.65], [-1.91, 3.1, 42.3], [-7.37, 1.64, 41.58], [-4.13, 1.63, 41.58], [-7.37, 4.35, 41.14], [-4.13, 4.34, 41.13], [-1.91, 0.39, 40.42], [-5.75, 2.99, 40.06], [-3.83, 0.49, 40.02], [-7.67, 0.49, 40.02], [-1.9, 3.43, 39.98], [-5.75, 0.59, 39.62], [-0.28, 2.07, 38.9], [-3.53, 2.07, 38.9], [-0.29, 4.78, 38.46], [-3.53, 4.79, 38.45], [-5.75, 3.31, 37.74], [-1.9, 0.71, 37.39], [-3.83, 3.21, 37.34], [-7.67, 3.21, 37.34], [-5.75, 0.28, 37.3], [-1.91, 3.1, 36.94], [-7.38, 1.61, 36.24], [-4.11, 1.61, 36.25], [-7.42, 4.36, 35.73], [-4.08, 4.36, 35.73], [-1.91, 0.42, 34.95], [-5.75, 2.96, 34.79], [-3.85, 0.5, 34.66], [-7.65, 0.5, 34.65], [-1.9, 3.39, 34.69], [-5.75, 0.58, 34.32], [-0.1, 2.25, 33.71], [-3.72, 2.25, 33.72], [-0.15, 5.08, 32.86], [-3.66, 5.09, 32.86], [-5.75, 3.3, 32.45], [-1.91, 0.77, 31.67], [-3.8, 3.3, 32.21], [-7.66, 3.3, 32.21], [-5.74, 0.65, 31.89], [-1.91, 3.16, 32.19], [-7.59, 1.93, 30.81], [-3.92, 1.93, 30.81]], "largest_force_eV_per_A": 0.022}, "notes_on_the_results": {"warnings": ["Alone, the slab of Si has states deep in its gap, as a face that isn't fully reconstructed does. Its bare levels, the dipole and the work may therefore be far from a real surface's, and so may the line-up where the crystals hardly bond.", "The slab of CaTiO₃ carries a field, by which its levels are put 0.25 eV lower at the interface than in its middle. The values are less sure for that.", "In r²SCAN's narrower gaps the two crystals' bands overlap, so charge that passes between them may make the offsets too small."]}, "run_times": ["structure search with the learned potential PET-MAD and D3 (122 atoms): 215 s on 16 vCPUs (AMD EPYC).", "r²SCAN+rVV10 potentials and edges of a bulk crystal in our DFT code, 2 runs (2 to 20 atoms): 5 to 10 s each on 16 vCPUs (AMD EPYC, Intel Xeon).", "HSE06 band edges of a bulk crystal in our DFT code (2 atoms): 6 s on 16 vCPUs (Intel Xeon).", "HSE06 band edges of a bulk crystal in our DFT code (20 atoms): 12 s on 60 vCPUs (AMD EPYC).", "r²SCAN+rVV10 relaxation of a slab in our DFT code, 3 runs (52 to 122 atoms): 37 to 160 s each on 16 vCPUs (AMD EPYC).", "r²SCAN+rVV10 single point of a slab in our DFT code, 3 runs (52 to 122 atoms): 22 to 95 s each on 16 vCPUs (AMD EPYC)."]}